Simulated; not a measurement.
{"series": "Ordered monolayers: R = pentafluorophenyl; bare TiN(100); 3.74 molecules per nm²", "what_changes": "the head", "about": "These values are gathered from the members' own records, and the series may have further members that aren't given here. A pair of members is compared in the methods that have both. The methods disagree on it if two put it in opposite orders, each by more than any stated margin, and it's otherwise too close to tell if one is within that margin. Signs are counted likewise. A percentage is null where the mean size is within the margin. Agreement between methods doesn't show that they're right.", "quantities": [{"quantity": "the energy of the equation, per molecule, in eV", "methods_and_checks": ["Plane-wave PAW DFT in VASP 6.6.1, at 0 K with no vibrations. rev-vdW-DF2 relaxed the structures, and r²SCAN+rVV10, optB88-vdW and BEEF-vdW are single points on those. These calculations missed our marks against measured monolayers, as their changes of work function are off by 69 to 87%, mostly too negative, and their energies are unchecked. A second, harder search of 55 random layers found a packing over 0.1 eV lower for 3 of them, by up to 0.3 eV (16%). It moved their changes of work function, which depend strongly on the packing, by about 0.14 eV (12%) on average, and by up to 1.6 eV."], "members": [{"member": "R–COOH → RCOO* + ½ H₂", "rev-vdW-DF2": -2.75, "r²SCAN+rVV10": -3.08, "optB88-vdW": -3.11, "BEEF-vdW": -2.58}, {"member": "R–PO(OH)₂ → RPO₃H* + ½ H₂", "rev-vdW-DF2": -3.43, "r²SCAN+rVV10": -3.89, "optB88-vdW": -3.86, "BEEF-vdW": -2.89}, {"member": "R–SH → RS* + ½ H₂", "rev-vdW-DF2": -1.62, "r²SCAN+rVV10": -1.92, "optB88-vdW": -1.92, "BEEF-vdW": -1.37}], "agreement": {"margin": 0.1, "all methods": {"on_each_member's_sign": {"agree": 3, "disagree": 0}, "on_each_pair's_order": {"agree": 3, "disagree": 0}}, "r²SCAN+rVV10 against rev-vdW-DF2": {"on_each_member's_sign": {"agree": 3, "disagree": 0}, "on_each_pair's_order": {"agree": 3, "disagree": 0}, "mean_difference": -0.363, "mean_absolute_difference_as_percent_of_the_mean_size": 14.0, "mean_absolute_difference_in_changes_between_members_as_percent_of_their_mean_size": 8.8}, "optB88-vdW against rev-vdW-DF2": {"on_each_member's_sign": {"agree": 3, "disagree": 0}, "on_each_pair's_order": {"agree": 3, "disagree": 0}, "mean_difference": -0.363, "mean_absolute_difference_as_percent_of_the_mean_size": 14.0, "mean_absolute_difference_in_changes_between_members_as_percent_of_their_mean_size": 7.2}, "BEEF-vdW against rev-vdW-DF2": {"on_each_member's_sign": {"agree": 3, "disagree": 0}, "on_each_pair's_order": {"agree": 3, "disagree": 0}, "mean_difference": 0.32, "mean_absolute_difference_as_percent_of_the_mean_size": 12.3, "mean_absolute_difference_in_changes_between_members_as_percent_of_their_mean_size": 20.4}}}, {"quantity": "the change of work function, in eV", "methods_and_checks": ["Plane-wave PAW DFT in VASP 6.6.1, at 0 K with no vibrations. rev-vdW-DF2 relaxed the structures, and r²SCAN+rVV10, optB88-vdW and BEEF-vdW are single points on those. These calculations missed our marks against measured monolayers, as their changes of work function are off by 69 to 87%, mostly too negative, and their energies are unchecked. A second, harder search of 55 random layers found a packing over 0.1 eV lower for 3 of them, by up to 0.3 eV (16%). It moved their changes of work function, which depend strongly on the packing, by about 0.14 eV (12%) on average, and by up to 1.6 eV."], "members": [{"member": "R–COOH → RCOO* + ½ H₂", "rev-vdW-DF2": 1.7, "r²SCAN+rVV10": 1.79, "optB88-vdW": 1.75, "BEEF-vdW": 1.87}, {"member": "R–PO(OH)₂ → RPO₃H* + ½ H₂", "rev-vdW-DF2": 1.73, "r²SCAN+rVV10": 1.84, "optB88-vdW": 1.78, "BEEF-vdW": 1.88}, {"member": "R–SH → RS* + ½ H₂", "rev-vdW-DF2": 2.62, "r²SCAN+rVV10": 2.81, "optB88-vdW": 2.68, "BEEF-vdW": 2.82}], "agreement": {"margin": 0.3, "all methods": {"on_each_member's_sign": {"agree": 3, "disagree": 0}, "on_each_pair's_order": {"agree": 2, "disagree": 0, "too_close_to_tell": 1}}, "r²SCAN+rVV10 against rev-vdW-DF2": {"on_each_member's_sign": {"agree": 3, "disagree": 0}, "on_each_pair's_order": {"agree": 2, "disagree": 0, "too_close_to_tell": 1}, "mean_difference": 0.13, "mean_absolute_difference_as_percent_of_the_mean_size": 6.4, "mean_absolute_difference_in_changes_between_members_as_percent_of_their_mean_size": 10.9}, "optB88-vdW against rev-vdW-DF2": {"on_each_member's_sign": {"agree": 3, "disagree": 0}, "on_each_pair's_order": {"agree": 2, "disagree": 0, "too_close_to_tell": 1}, "mean_difference": 0.0533, "mean_absolute_difference_as_percent_of_the_mean_size": 2.6, "mean_absolute_difference_in_changes_between_members_as_percent_of_their_mean_size": 1.1}, "BEEF-vdW against rev-vdW-DF2": {"on_each_member's_sign": {"agree": 3, "disagree": 0}, "on_each_pair's_order": {"agree": 2, "disagree": 0, "too_close_to_tell": 1}, "mean_difference": 0.173, "mean_absolute_difference_as_percent_of_the_mean_size": 8.6, "mean_absolute_difference_in_changes_between_members_as_percent_of_their_mean_size": 5.4}}}]}